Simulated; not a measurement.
{"formula": "Ba5GaSi2", "space_group": "I4/mcm", "property": "orbital make-up of the electronic states", "method": {"name": "r²SCAN, with Löwdin's projections of the states", "program": "our DFT code", "known_error": "In our tests on 61 crystals, our DFT code and VASP agreed within 0.05 eV on a centre and 1 point on a share nine times in ten, but another choice of orbitals often changes a share by 10 to 60% of itself, and typically moves a centre by 0.1 eV, or by 0.3 for an early metal's d and 0.7 for a metal's p."}, "notes": ["Our DFT code projects the states on free atoms' orbitals, made orthogonal by Löwdin's method, and our own script averages over energy, so counts and shares are approximate.", "A shell's centre is the mean energy of the middle 80% of its filled states, over all its element's atoms, and its marks are the means around their 10% and 90% points. Its count includes its share of the bonds, so a formally empty shell has one too.", "Energies are from the Fermi level, and states are counted down to −17 eV. A shell may have gaps between its marks, so its centre is a mean and needn't be a level. Weight in a distant band can pull a mark far out, and the centre too.", "Densities of states are of both spins, and are converged to about 5%, except beside narrow peaks and in dips. Those at the Fermi level are averaged over about 0.1 eV, so beside a steep edge they take in its tail.", "The rest of the states lies in shells that aren't named, such as most elements' outer s, or in no orbital, as between the atoms. Most metals' empty p shells aren't projected on, so their neighbours' counts and shares take in part of that weight.", "The empty d shell of Ba is projected on for the shares, and not for the counts.", "The d shell of Ba is wide enough to take in part of the neighbours' states, so its weight at the Fermi level can be too high.", "These states are calculated without spin–orbit coupling, which would split Ba 5p.", "The remaining notes are on the crystal's structure and ground state.", "r²SCAN can give a metal moments that are too large, or that the real one lacks, and can choose the wrong order."], "caution": "The crystal's structure or ground state is in some doubt; see the notes after the results.", "values": {"filled_shells": {"Ba 5p": {"electrons_per_atom": 6.0, "centre_eV": -14.19, "lower_mark_eV": -14.6, "upper_mark_eV": -13.9}, "Ga 4s": {"electrons_per_atom": 1.7, "centre_eV": -5.41, "lower_mark_eV": -5.9, "upper_mark_eV": -4.6}, "Ga 4p": {"electrons_per_atom": 3.2, "centre_eV": -0.79, "lower_mark_eV": -2.5, "upper_mark_eV": -0.3}, "Si 3p": {"electrons_per_atom": 4.0, "centre_eV": -1.48, "lower_mark_eV": -4.3, "upper_mark_eV": -0.4}}, "states_at_the_fermi_level_per_eV_per_atom": 0.49, "mean_states_per_eV_per_atom_in_ranges_from_the_fermi_level": {"−1.5 to 0 eV": 0.75, "−0.3 to 0 eV": 0.54, "0 to 0.3 eV": 0.49, "0 to 1.5 eV": 0.98}, "shares_at_the_fermi_level_percent": {"Ba 5d": 43, "Ga 4p": 26, "Si 3p": 20, "the rest": 10}, "states_at_the_fermi_level_per_eV_per_atom_of_its_element": {"Ba 5d": 0.34, "Ga 4s": 0.008, "Ga 4p": 1.02, "Si 3p": 0.39}}, "structure": {"cell": {"a": 8.562, "c": 17.149}, "sites": [["Ba", "4c", 0, 0, 0], ["Ba", "16l", 0.1787, 0.6787, 0.1376], ["Ga", "4a", 0, 0, 0.25], ["Si", "8h", 0.399, 0.899, 0]], "relaxed_in": "r²SCAN", "starting_structure": "a guess, made by putting other elements into a known structure and scaling its cell"}, "ground_state": {"method": "r²SCAN", "program": "our DFT code", "energy_above_hull_meV_per_atom": 37, "magnetic_order": "ferromagnetic", "kind_of_order_is_decided_in_this_method": false}, "notes_on_the_results": {"notes": ["Within 1.5 eV of the Fermi level the density of states, per eV and atom and averaged over about 0.1 eV, is highest (1.68) at +1.20 eV. Within 1.5 eV of the Fermi level it is lowest (0.088) at −1.35 eV.", "The remaining notes are on the crystal's structure and ground state.", "The magnetic order is undecided, since the lowest states are too close to rank with confidence."]}, "run_times": {"this_property": ["Our DFT code, r²SCAN single point with density of states, 2 runs (16 atoms, 5×5×5 k-mesh, 9×9×9 k-mesh for the density of states, spin-polarised): 1.7 to 2.2 min each on 16 vCPUs (AMD EPYC).", "Of these, the runs added for the analysis of the shells (methods run: r²SCAN) used 35 vCPU-minutes.", "Of these, the runs added for the analysis of the Fermi level (methods run: r²SCAN) used 27 vCPU-minutes.", "A calculation may also rest on runs that weren't added for it."]}}